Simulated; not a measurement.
{"reaction": "IrH2F4 + AlH3 → IrH3F3 + AlH2F", "what": "Exchange of ligands in the gas: F on Ir changes places with H on the Al of AlH3.", "about": "One reaction of two uncharged molecules in the gas. The first is a precursor for atomic layer or chemical vapour deposition, a fragment of one or the product of its earlier exchanges, and the other a co-reactant, etchant, by-product or radical that it may meet. Such reactions run where doses overlap, and are only analogues of those on a surface. The reaction was listed by rule, so the same pair may react faster in another way, and its molecules may never have been made. Each is taken as a monomer, though some, such as BH3 and many of Al's, dimerise. Formulas show which atoms are joined, and no multiple bonds.", "method": {"program": "PySCF 2.15.1, in Gaussian basis sets with density fitting. Elements beyond Kr have scalar-relativistic core potentials, and lighter ones no relativity.", "search": "The learned potential OrbMol-v2 searched each molecule's shapes, conformers and spins. It sought the path from random guesses with the bonds half made, and by drawing the free molecules together, and followed each saddle down on both sides. Isomers of one complex are taken to interconvert freely.", "structures": "The lowest few forms of each molecule and the lowest path's saddles were relaxed in ωB97X-D3(BJ), in def2-TZVP with def2-SVP on C and H. So were that path's intermediates, and the reactants' complex and the deepest one where the potential binds them by over 34 kJ/mol, in one whole spin. That functional also gave the harmonic vibrations (by finite differences), the dipoles, the Mayer bond orders and the Hirshfeld charges, whose free atoms are spherical, spin-restricted Hartree–Fock ones.", "energies": "Single points on those structures in def2-TZVPD, with no counterpoise correction. ωB97M-V is the main method, and each molecule has the spin that is lowest in it. Open shells are unrestricted, and so is a singlet saddle, pair's complex or molecule with a partly filled d shell, where ωB97X-D3(BJ) finds that lower. Those states were tested for stability only in that functional, from which the others start. The d⁰ molecules of Cr, Ru and Os were tested too, unless a doubt says otherwise, but are taken as open shells only where all four functionals prefer that by 8 kJ/mol or more, since exact exchange favours it. Other singlet molecules are restricted and untested. r²SCAN has no exact exchange, and usually puts barriers too low. Spin–orbit coupling is left out, but for the levels of free O, OH and halogen atoms, which are from separate first-order PBE0 runs in our DFT code.", "CCSD(T)": "On restricted Hartree–Fock orbitals with a frozen core, in def2-TZVPP, plus MP2's change on going to def2-QZVPP. It isn't extrapolated to a complete basis. Transition metals' outer s and p shells, and the d shells of Ga to Br and In to I, are correlated in these valence bases with no counterpoise correction, which overbinds their saddles and complexes (by up to 26 kJ/mol, or 39%, in a few tests in MP2).", "thermal_terms": "Ideal gases at 1 bar, of rigid rotors with unscaled harmonic vibrations, each in one conformer. The entropy of modes under about 100 cm⁻¹ is damped by Grimme's formula. All the methods share these terms."}, "known_errors": ["Against measurements on small molecules, ωB97M-V missed three of our five marks. Its reaction enthalpies are off by 7 kJ/mol on average (8%) in 27 cases with no transition metal, which passed, and by 20 (24%) in 14 with one, which missed. Its 16 rates of abstraction are off threefold on average, which passed. Its 12 other rates are off twentyfold, and their changes between like cases by 106%, which missed. The worst are its only two of transition metals: Ti(NMe2)4 with NH3 is ten million times too slow, for no known reason, and Fe(CO)4 with H2, which changes spin, 20,000 times too fast. Its 20 activation energies are off by 7 kJ/mol (42%), which missed. In that order CCSD(T), which lacks that Ti case, is off by 6%, 16%, elevenfold, eightfold and 21%. Four more cases have no calculated rate. Nearly all the rates are of silanes and germanes, and none is of Mo, W, Ru, Rh or Ir, nor of an exchange between centres, a silylation, an addition to an oxo or a transfer of O.", "In 47 random cases with a rate, most of them small, a separate search from other random starts gave one over ten times higher in 1 (2%), by 300,000 times, and over ten times lower in 2.", "DFT refines only the potential's lowest saddle for a stage, unless that fails. "], "caution": "Some of these results are doubtful; see the notes after them.", "molecules": {"IrH2F4": {"spin": "doublet", "reacting_bonds": ["Ir–F 1.89 Å, order 0.82"], "charges_e": ["Ir +0.66"], "dipole_D": 2.04, "symmetry_number": 2}, "AlH3": {"spin": "singlet", "reacting_bonds": ["Al–H 1.59 Å, order 0.95"], "charges_e": ["Al +0.49"], "dipole_D": 0.0, "symmetry_number": 6}, "IrH3F3": {"spin": "quartet", "reacting_bonds": ["Ir–H 1.58 Å, order 0.85"], "charges_e": ["Ir +0.54"], "dipole_D": 2.81, "symmetry_number": 3}, "AlH2F": {"spin": "singlet", "reacting_bonds": ["Al–F 1.66 Å, order 1.08"], "charges_e": ["Al +0.61"], "dipole_D": 1.37, "symmetry_number": 2}}, "reaction_enthalpy_at_298_K_kJ_mol": {"ωB97M-V": -118.1, "PW6B95-D3(BJ)": -116.2, "PBE0-D3(BJ)": -122.2, "r²SCAN-D4": -135.4, "CCSD(T)": -121.2, "range": "19.2 kJ/mol, 16% of their mean size", "signs": "agree"}, "of_which_zero_point_kJ_mol": 5.6, "reaction_entropy_at_298_K_J_mol_K": 22.4, "ωB97M-V_reaction_free_energy_at_1_bar_kJ_mol": {"100 °C": -126.3, "200 °C": -128.3, "300 °C": -130.1, "400 °C": -131.9}, "paths": [{"whole_spin": "doublet", "tries": 240, "path": "None was found, which doesn't show that the reaction is slow.", "lowest_complexes_found": [{"what": "the products' complex", "enthalpy_over_the_free_reactants_at_298_K_kJ_mol": {"ωB97M-V": -521.2, "PW6B95-D3(BJ)": -514.2, "PBE0-D3(BJ)": -502.0, "r²SCAN-D4": -487.1, "range": "34.1 kJ/mol, 7% of their mean size", "signs": "agree"}, "entropy_at_298_K_J_mol_K": -136.6, "parting": ["Ir–F 3.67 Å, order 0.00", "Al–H 4.10 Å, order 0.00"], "forming": ["Ir–H 1.59 Å, order 0.69", "Al–F 1.66 Å, order 1.09"], "other_bonds_between_the_two": ["F–Al 1.80 Å, order 0.68", "F–Al 1.80 Å, order 0.68", "H–H 1.07 Å, order 0.30"], "charge_on_the_first_reactants_atoms_e": -0.46, "spin_on_them": 0.04}, {"what": "the reactants' complex", "enthalpy_over_the_free_reactants_at_298_K_kJ_mol": {"ωB97M-V": -204.9, "PW6B95-D3(BJ)": -202.5, "PBE0-D3(BJ)": -191.4, "r²SCAN-D4": -183.6, "range": "21.3 kJ/mol, 11% of their mean size", "signs": "agree"}, "entropy_at_298_K_J_mol_K": -141.3, "parting": ["Ir–F 2.07 Å, order 0.36", "Al–H 1.57 Å, order 0.96"], "forming": ["Ir–H 3.82 Å, order 0.00", "Al–F 1.82 Å, order 0.63"], "other_bonds_between_the_two": ["F–Al 1.84 Å, order 0.60"], "charge_on_the_first_reactants_atoms_e": -0.13, "spin_on_them": 0.03}]}, {"whole_spin": "quartet", "tries": 240, "path": "None was found, which doesn't show that the reaction is slow."}], "doubts": ["An open 5d shell has strong spin–orbit coupling, which is left out, and can move these energies by tens of kJ/mol.", "Some of these results are doubtful; see the notes after them."], "notes_on_the_results": {"caution": ["No doublet minimum was found for IrH3F3. In ωB97X-D3(BJ) every such start rearranged, the best to a form at least 206 kJ/mol lower, in which a new H–H bond has formed. So the values below are for a high-lying quartet, and not for what the pair would really form."], "doubts": ["In ωB97X-D3(BJ) IrH2F4 has a quartet form at least 32 kJ/mol lower, in which a new H–H bond has formed and a ligand has left the Ir, so it may not last.", "In ωB97X-D3(BJ) IrH3F3 has a doublet form at least 206 kJ/mol lower, in which a new H–H bond has formed, so it may not last.", "At 100 °C and 1 bar a complex's free energy in ωB97M-V is 343 kJ/mol under both the free reactants' and the products'. So once collisions have cooled it the pair can be held there."]}, "run_times": ["search over shapes, conformers and spins, with the learned potential OrbMol-v2, 4 runs (4 to 7 atoms): 10 to 43 s each on 4 vCPUs (AMD EPYC, Intel Xeon).", "ωB97X-D3(BJ) relaxations and vibrations, and single points in four functionals, in PySCF, 2 runs (7 atoms): 1,495 to 4,571 s each on 16 vCPUs (AMD EPYC, Intel Xeon).", "ωB97X-D3(BJ) relaxations and vibrations, and single points in four functionals, in PySCF, 2 runs (4 atoms): 15 to 22 s each on 4 vCPUs (AMD EPYC).", "search for a reaction's path, with the learned potential OrbMol-v2, 4 runs (11 atoms): 163 to 475 s each on 16 vCPUs (AMD EPYC, Intel Xeon).", "ωB97X-D3(BJ) relaxation of a complex, its vibrations, and single points in four functionals, in PySCF, 2 runs (11 atoms): 1,066 to 1,412 s each on 8 vCPUs (Intel Xeon).", "CCSD(T) in a triple-zeta basis, and MP2 in that and a quadruple-zeta one, in PySCF (7 atoms): 3,428 s on 16 vCPUs (AMD EPYC).", "CCSD(T) in a triple-zeta basis, and MP2 in that and a quadruple-zeta one, in PySCF, 2 runs (4 atoms): 7 to 49 s each on 4 vCPUs (AMD EPYC).", "CCSD(T) in a triple-zeta basis, and MP2 in that and a quadruple-zeta one, in PySCF (7 atoms): 2,019 s on 8 vCPUs (Intel Xeon)."]}